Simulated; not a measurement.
{"material": "P4/nmm SrTiN₂(001) on I4₁/amd TaBO₄(110)", "family": "junctions of semiconductors and insulators", "design": {"substrate": "TaBO4", "film": "SrTiN2", "fit": 1}, "method": "One abrupt interface between two stoichiometric slabs in vacuum, at 0 K, with the film strained to the substrate. Each crystal was relaxed beforehand in r²SCAN+rVV10 in VASP. The learned potential PET-MAD ranked its faces and endings, and with D3 chose the arrangement, and but for a ferromagnet set the film's thinning and inner displacements and each slab's far face, which DFT holds as they are. r²SCAN+rVV10 in our DFT code (PAW, 480 eV, dipole correction) relaxed up to 6 Å on each side of the interface, and the same atoms of each slab alone, for up to three pairs of endings. The values are those of the pair with the highest work of separation less what its two cuts cost in the potential. Band edges are those of the unstrained bulk crystals in HSE06, plus any spin–orbit shift from r²SCAN in VASP, lined up by the atoms' potentials in each slab's middle, and followed to the interface along any field there.", "check_against_measurements": {"summary": "The valence offsets were compared with published measurements on 103 pairs, whatever face was measured, and the conduction offsets on 40, many of them derived from measured gaps. They were 0.91 and 0.93 eV off (root mean square). Half of the valence offsets were within 0.38 eV, but 19 missed by over 1 eV, and the worst by 3.9 eV. Sorted afterwards, those with a face that is said to be made neutral by a partly filled plane, or with a warning of a field, did no better than predicting no change, and those with a gap of over 6 eV were about 1.2 eV off. The work and the dipole are unchecked. About a fifth of the library was added after this comparison: most of its magnets, ordered alloys and semimetals, every crystal of over 24 atoms, and those with Pr, Nd or a noble gas.", "properties": {"valence offset": {"bar": "missed, with a mean error in a change of 0.92 eV, against a bar of 0.35 and 1.76 for predicting no change", "least_change_taken_as_resolved": "0.95 eV"}, "conduction offset": {"bar": "missed, with a mean error in a change of 0.70 eV, against a bar of 0.35 and 1.42 for predicting no change", "least_change_taken_as_resolved": "0.95 eV"}}}, "warnings": ["Nothing tests whether the two crystals would react, or whether this interface could be grown. Other faces, endings or oxygen contents can give very different values."], "caution": "Some of these results are doubtful; see the notes after them.", "substrate": {"formula": "TaBO4", "space_group": "I4_1/amd", "lattice_lengths_A": [6.203, 6.203, 5.486], "face": "(110)", "cells_in_the_ending": 1, "outer_planes_before_relaxing": "O₂, TaB at 0.8 Å, O₂ at 1.6 Å, O₂ at 2.2 Å", "hse06_gap_eV": 5.29, "spin_orbit_coupling_included": true, "bare_ionisation_energy_eV": 9.88, "bare_electron_affinity_eV": 4.59}, "film": {"formula": "SrTiN2", "space_group": "P4/nmm", "lattice_lengths_A": [3.877, 3.877, 7.692], "face": "(001)", "cells_in_the_ending": 1, "outer_planes_before_relaxing": "SrN, Ti at 1.9 Å, N₂ at 2.6 Å", "hse06_gap_eV": 1.92, "spin_orbit_coupling_included": true, "bare_ionisation_energy_eV": 2.99, "bare_electron_affinity_eV": 1.07}, "fit": "5 cells of SrTiN₂(001) on 3 of TaBO₄(110), with [110] along [001], in 72.2 Å² and 264 atoms; the film is strained by +0.1% and −4.0% in the plane and +1.9% along its normal", "values": {"valence_offset_eV": 4.28, "conduction_offset_eV": 0.91, "work_of_separation_J_per_m2": 0.64, "shortest_distance_across_A": 2.65, "interface_dipole_eV": -2.61, "alignment": "staggered (type II), with the lower conduction edge in TaBO₄ and the higher valence edge in SrTiN₂"}, "standard_errors": {}, "definitions": {"valence_offset_eV": "The film's valence edge less the substrate's.", "conduction_offset_eV": "The film's conduction edge less the substrate's.", "work_of_separation_J_per_m2": "The energy to part the interface into two relaxed slabs, with the film still strained.", "shortest_distance_across_A": "The shortest distance between an atom of the substrate and one of the film.", "interface_dipole_eV": "How far joining raises the film's levels against the substrate's, from where a common vacuum level puts them."}, "search": ["the learned potential PET-MAD, with D3's dispersion, relaxed 32 placings, and has a work of separation of 1.11 J/m² for this one", "TaBO₄ ends, before relaxing and in one cell of its face, in O₂, TaB at 0.8 Å, O₂ at 1.6 Å, O₂ at 2.2 Å", "SrTiN₂ ends, before relaxing and in one cell of its face, in SrN, Ti at 1.9 Å, N₂ at 2.6 Å"], "other_endings": [], "bonding": "shortest distance across 2.65 Å (Sr–O, the film's atom first); contacts within 1.17 times their covalent radii and 0.7 Å of both atoms' shortest: Sr–O 8.3 per nm² at 2.65–2.88 Å, Sr–B 1.4 per nm² at 3.13 Å", "structure": {"cell_A": [[2.909, 4.652, 0.0], [-12.611, 4.652, 0.0], [0.0, 0.0, 56.0]], "symbols": "O O Ta B O O O O Ta B O O O O Ta B O O O O Ta B O O O O Ta B O O O O Ta B O O O O Ta B O O O O Ta B O O O O Ta B O O O O Ta B O O O O Ta B O O O O Ta B O O O O Ta B O O O O Ta B O O O O Ta B O O O O Ta B O O O O Ta B O O O O Ta B O O O O Ta B O O O O Ta B O O O O Ta B O O O O Ta B O O O O Ta B O O O O Ta B O O Sr N Ti N N Ti N Sr Sr N Ti N N Ti N Sr Sr N Ti N N Ti N Sr Sr N Ti N N Ti N Sr Sr N Ti N N Ti N Sr Sr N Ti N N Ti N Sr Sr N Ti N N Ti N Sr Sr N Ti N N Ti N Sr Sr N Ti N N Ti N Sr Sr N Ti N N Ti N Sr Sr N Ti N N Ti N Sr Sr N Ti N N Ti N Sr Sr N Ti N N Ti N Sr Sr N Ti N N Ti N Sr Sr N Ti N N Ti N Sr", "substrate_atoms": 144, "positions_from_the_learned_potential_A": [[-3.54, 5.69, 7.56], [-8.41, 8.25, 7.55], [-4.85, 4.65, 8.54], [-8.57, 6.98, 8.28], [-4.64, 6.7, 9.17], [-7.34, 7.26, 9.18], [-6.25, 5.03, 9.88], [-8.63, 4.28, 9.89], [-5.98, 6.98, 10.64], [-7.44, 4.65, 10.67], [-7.59, 5.88, 11.44], [-7.29, 3.43, 11.44], [-6.96, 8.08, 12.05], [-5.0, 5.88, 12.05], [-8.57, 6.98, 12.84], [-4.85, 4.65, 12.84], [-11.2, 4.25, 13.62], [-3.68, 5.05, 13.62], [-4.81, 7.38, 14.25], [-7.16, 6.58, 14.25], [-7.44, 4.65, 15.03], [-5.98, 6.98, 15.03], [-9.05, 3.56, 15.82], [-5.83, 5.75, 15.82], [-3.24, 5.75, 16.44], [-8.73, 8.21, 16.44], [-4.85, 4.65, 17.22], [-8.57, 6.98, 17.22], [-4.57, 6.58, 18.01], [-7.39, 7.38, 18.01], [-6.26, 5.05, 18.63], [-8.61, 4.25, 18.63], [-5.98, 6.98, 19.42], [-7.44, 4.65, 19.42], [-7.59, 5.87, 20.24], [-7.28, 3.43, 20.24], [-6.95, 8.08, 20.85], [-5.01, 5.88, 20.85], [-8.57, 6.98, 21.6], [-4.87, 4.65, 21.59], [-11.18, 4.28, 22.4], [-3.7, 5.02, 22.41], [-4.76, 7.27, 23.1], [-7.21, 6.69, 23.11], [-7.44, 4.65, 23.72], [-5.98, 6.98, 23.92], [-8.77, 3.59, 24.73], [-6.1, 5.72, 24.73], [-8.72, 5.69, 7.56], [-0.97, 3.6, 7.55], [-10.02, 4.65, 8.54], [-1.13, 2.32, 8.28], [-9.81, 6.7, 9.17], [0.1, 2.61, 9.18], [-11.42, 5.03, 9.88], [1.72, 4.28, 9.89], [1.46, 2.33, 10.64], [-0.0, 0.0, 10.67], [-0.15, 1.22, 11.44], [-9.55, 8.08, 11.44], [0.47, 3.43, 12.05], [-10.17, 5.88, 12.05], [-1.13, 2.33, 12.84], [-10.02, 4.65, 12.84], [-0.85, 4.25, 13.62], [-8.85, 5.05, 13.62], [-9.98, 7.38, 14.25], [0.28, 1.93, 14.25], [0.0, 0.0, 15.03], [1.45, 2.33, 15.03], [1.3, 3.56, 15.82], [-11.0, 5.75, 15.82], [-8.41, 5.75, 16.44], [-1.29, 3.56, 16.44], [-10.02, 4.65, 17.22], [-1.13, 2.33, 17.22], [-9.75, 6.58, 18.01], [0.04, 2.72, 18.01], [-11.44, 5.05, 18.63], [1.73, 4.25, 18.63], [1.45, 2.33, 19.42], [0.0, 0.0, 19.42], [-0.15, 1.22, 20.24], [-9.55, 8.09, 20.24], [0.48, 3.43, 20.87], [-10.16, 5.87, 20.84], [-1.13, 2.33, 21.61], [-10.0, 4.65, 21.59], [-0.88, 4.27, 22.42], [-8.83, 5.03, 22.42], [-9.93, 7.29, 23.1], [0.23, 2.08, 23.16], [-12.56, 4.69, 23.69], [-11.13, 7.02, 23.98], [1.69, 3.67, 24.78], [-11.23, 5.75, 24.76], [-1.28, 1.04, 7.56], [-6.14, 3.6, 7.55], [0.32, 4.65, 8.54], [-3.4, 6.98, 8.28], [-2.37, 2.05, 9.17], [-5.07, 2.61, 9.18], [-1.08, 5.03, 9.88], [-3.46, 4.28, 9.89], [-3.72, 2.33, 10.64], [-2.27, 4.65, 10.67], [-2.41, 5.88, 11.44], [-2.11, 3.43, 11.44], [-4.7, 3.43, 12.05], [-2.74, 1.23, 12.05], [-3.4, 6.98, 12.84], [0.32, 4.65, 12.84], [-6.03, 4.25, 13.62], [1.5, 5.05, 13.62], [-2.54, 2.72, 14.25], [-4.89, 1.93, 14.25], [-2.26, 4.65, 15.03], [-3.72, 2.33, 15.03], [-3.88, 3.56, 15.82], [-0.65, 5.75, 15.82], [-0.98, 1.09, 16.44], [-6.46, 3.56, 16.44], [0.32, 4.65, 17.22], [-3.4, 6.98, 17.22], [-2.31, 1.93, 18.01], [-5.13, 2.72, 18.01], [-1.09, 5.05, 18.63], [-3.44, 4.25, 18.63], [-3.72, 2.33, 19.42], [-2.26, 4.65, 19.42], [-2.42, 5.87, 20.24], [-2.12, 3.43, 20.24], [-4.71, 3.43, 20.84], [-2.74, 1.22, 20.86], [-3.4, 6.98, 21.6], [0.32, 4.65, 21.61], [-6.05, 4.27, 22.41], [1.52, 5.03, 22.42], [-2.5, 2.58, 23.16], [-4.95, 2.01, 23.1], [-2.32, 4.62, 23.69], [-3.75, 2.28, 23.98], [-3.64, 3.56, 24.76], [-1.05, 5.63, 24.78], [-8.2, 8.39, 48.45], [-0.73, 0.47, 48.24], [-0.73, 0.48, 46.41], [-10.05, 7.92, 45.73], [-11.5, 5.6, 45.73], [-8.2, 8.39, 45.05], [-8.2, 8.38, 43.21], [-0.73, 0.48, 43.07], [-8.2, 8.38, 40.58], [-0.73, 0.48, 40.43], [-0.73, 0.48, 38.6], [-10.05, 7.92, 37.9], [-11.5, 5.59, 37.91], [-8.2, 8.38, 37.21], [-8.2, 8.38, 35.37], [-0.73, 0.48, 35.23], [-8.2, 8.38, 32.74], [-0.73, 0.48, 32.6], [-0.74, 0.46, 30.76], [-10.06, 7.88, 30.12], [-11.52, 5.54, 30.1], [-8.23, 8.33, 29.37], [-8.28, 8.32, 27.56], [-0.79, 0.41, 27.24], [-2.96, 1.88, 48.45], [-5.2, 3.26, 48.24], [-5.2, 3.27, 46.41], [-1.9, 6.06, 45.73], [-3.36, 3.73, 45.73], [-2.96, 1.87, 45.05], [-2.96, 1.87, 43.21], [-5.2, 3.27, 43.07], [-2.96, 1.87, 40.58], [-5.2, 3.27, 40.43], [-5.2, 3.27, 38.6], [-1.9, 6.06, 37.9], [-3.35, 3.73, 37.91], [-2.96, 1.87, 37.21], [-2.96, 1.87, 35.37], [-5.2, 3.27, 35.23], [-2.96, 1.87, 32.74], [-5.2, 3.27, 32.6], [-5.19, 3.29, 30.74], [-1.89, 6.09, 30.12], [-3.34, 3.78, 30.1], [-2.95, 1.9, 29.43], [-2.9, 1.91, 27.65], [-5.07, 3.33, 27.1], [0.73, 2.81, 48.45], [-1.51, 4.2, 48.24], [-1.51, 4.2, 46.41], [-1.12, 2.34, 45.73], [0.33, 4.66, 45.73], [0.72, 2.8, 45.05], [0.72, 2.8, 43.21], [-1.51, 4.2, 43.07], [0.72, 2.8, 40.58], [-1.51, 4.2, 40.43], [-1.51, 4.2, 38.6], [-1.12, 2.34, 37.9], [0.33, 4.66, 37.91], [0.72, 2.8, 37.21], [0.72, 2.8, 35.37], [-1.51, 4.2, 35.23], [0.72, 2.8, 32.74], [-1.51, 4.2, 32.6], [-1.51, 4.22, 30.76], [-1.12, 2.34, 30.2], [0.33, 4.66, 30.08], [0.7, 2.77, 29.43], [0.65, 2.76, 27.64], [-1.46, 4.26, 27.24], [-7.42, 4.67, 48.45], [-9.66, 6.06, 48.24], [-9.66, 6.06, 46.41], [-9.27, 4.2, 45.73], [-7.82, 6.53, 45.73], [-7.43, 4.66, 45.05], [-7.43, 4.66, 43.21], [-9.66, 6.06, 43.07], [-7.43, 4.66, 40.58], [-9.66, 6.06, 40.43], [-9.66, 6.06, 38.6], [-9.27, 4.2, 37.9], [-7.82, 6.52, 37.91], [-7.43, 4.66, 37.21], [-7.43, 4.66, 35.37], [-9.66, 6.06, 35.23], [-7.43, 4.66, 32.74], [-9.66, 6.06, 32.6], [-9.66, 6.03, 30.74], [-9.29, 4.17, 30.04], [-7.83, 6.5, 30.12], [-7.43, 4.66, 29.35], [-7.43, 4.66, 27.55], [-9.79, 5.98, 27.1], [-3.74, 5.6, 48.45], [-5.97, 6.99, 48.24], [-5.97, 6.99, 46.41], [-5.58, 5.13, 45.73], [-7.04, 2.8, 45.73], [-3.74, 5.59, 45.05], [-3.74, 5.59, 43.21], [-5.97, 6.99, 43.07], [-3.74, 5.59, 40.58], [-5.97, 6.99, 40.43], [-5.97, 6.99, 38.6], [-5.58, 5.13, 37.9], [-7.04, 2.8, 37.91], [-3.74, 5.59, 37.21], [-3.74, 5.59, 35.37], [-5.97, 6.99, 35.23], [-3.74, 5.59, 32.74], [-5.97, 6.99, 32.6], [-5.97, 6.99, 30.74], [-5.58, 5.15, 30.05], [-7.04, 2.83, 30.13], [-3.72, 5.64, 29.37], [-3.67, 5.65, 27.56], [-5.98, 6.98, 27.11]], "relaxed_positions_A": [[-3.54, 5.69, 7.56], [-8.41, 8.25, 7.55], [-4.85, 4.65, 8.54], [-8.57, 6.98, 8.28], [-4.64, 6.7, 9.17], [-7.34, 7.26, 9.18], [-6.25, 5.03, 9.88], [-8.63, 4.28, 9.89], [-5.98, 6.98, 10.64], [-7.44, 4.65, 10.67], [-7.59, 5.88, 11.44], [-7.29, 3.43, 11.44], [-6.96, 8.08, 12.05], [-5.0, 5.88, 12.05], [-8.57, 6.98, 12.84], [-4.85, 4.65, 12.84], [-11.2, 4.25, 13.62], [-3.68, 5.05, 13.62], [-4.81, 7.38, 14.25], [-7.16, 6.58, 14.25], [-7.44, 4.65, 15.03], [-5.98, 6.98, 15.03], [-9.05, 3.56, 15.82], [-5.83, 5.75, 15.82], [-3.24, 5.75, 16.44], [-8.73, 8.21, 16.44], [-4.85, 4.65, 17.22], [-8.57, 6.98, 17.22], [-4.57, 6.58, 18.01], [-7.39, 7.38, 18.01], [-6.26, 5.05, 18.63], [-8.61, 4.25, 18.63], [-5.98, 6.98, 19.42], [-7.44, 4.65, 19.42], [-7.59, 5.88, 20.2], [-7.28, 3.42, 20.2], [-6.95, 8.07, 20.83], [-5.02, 5.89, 20.83], [-8.56, 6.96, 21.62], [-4.89, 4.66, 21.59], [-11.18, 4.26, 22.39], [-3.7, 5.04, 22.39], [-4.76, 7.31, 23.09], [-7.21, 6.65, 23.09], [-7.44, 4.65, 23.8], [-5.98, 6.98, 23.92], [-8.84, 3.58, 24.71], [-6.04, 5.72, 24.71], [-8.72, 5.69, 7.56], [-0.97, 3.6, 7.55], [-10.02, 4.65, 8.54], [-1.13, 2.32, 8.28], [-9.81, 6.7, 9.17], [0.1, 2.61, 9.18], [-11.42, 5.03, 9.88], [1.72, 4.28, 9.89], [1.46, 2.33, 10.64], [-0.0, 0.0, 10.67], [-0.15, 1.22, 11.44], [-9.55, 8.08, 11.44], [0.47, 3.43, 12.05], [-10.17, 5.88, 12.05], [-1.13, 2.33, 12.84], [-10.02, 4.65, 12.84], [-0.85, 4.25, 13.62], [-8.85, 5.05, 13.62], [-9.98, 7.38, 14.25], [0.28, 1.93, 14.25], [0.0, 0.0, 15.03], [1.45, 2.33, 15.03], [1.3, 3.56, 15.82], [-11.0, 5.75, 15.82], [-8.41, 5.75, 16.44], [-1.29, 3.56, 16.44], [-10.02, 4.65, 17.22], [-1.13, 2.33, 17.22], [-9.75, 6.58, 18.01], [0.04, 2.72, 18.01], [-11.44, 5.05, 18.63], [1.73, 4.25, 18.63], [1.45, 2.33, 19.42], [0.0, 0.0, 19.42], [-0.15, 1.23, 20.21], [-9.55, 8.08, 20.21], [0.48, 3.42, 20.85], [-10.16, 5.87, 20.83], [-1.13, 2.33, 21.62], [-9.99, 4.65, 21.59], [-0.88, 4.26, 22.4], [-8.82, 5.04, 22.39], [-9.92, 7.31, 23.1], [0.23, 2.06, 23.14], [-12.54, 4.69, 23.71], [-11.12, 7.03, 23.97], [1.66, 3.69, 24.74], [-11.2, 5.76, 24.73], [-1.28, 1.04, 7.56], [-6.14, 3.6, 7.55], [0.32, 4.65, 8.54], [-3.4, 6.98, 8.28], [-2.37, 2.05, 9.17], [-5.07, 2.61, 9.18], [-1.08, 5.03, 9.88], [-3.46, 4.28, 9.89], [-3.72, 2.33, 10.64], [-2.27, 4.65, 10.67], [-2.41, 5.88, 11.44], [-2.11, 3.43, 11.44], [-4.7, 3.43, 12.05], [-2.74, 1.23, 12.05], [-3.4, 6.98, 12.84], [0.32, 4.65, 12.84], [-6.03, 4.25, 13.62], [1.5, 5.05, 13.62], [-2.54, 2.72, 14.25], [-4.89, 1.93, 14.25], [-2.26, 4.65, 15.03], [-3.72, 2.33, 15.03], [-3.88, 3.56, 15.82], [-0.65, 5.75, 15.82], [-0.98, 1.09, 16.44], [-6.46, 3.56, 16.44], [0.32, 4.65, 17.22], [-3.4, 6.98, 17.22], [-2.31, 1.93, 18.01], [-5.13, 2.72, 18.01], [-1.09, 5.05, 18.63], [-3.44, 4.25, 18.63], [-3.72, 2.33, 19.42], [-2.26, 4.65, 19.42], [-2.41, 5.88, 20.21], [-2.12, 3.42, 20.21], [-4.71, 3.43, 20.83], [-2.74, 1.23, 20.85], [-3.41, 6.99, 21.62], [0.32, 4.65, 21.61], [-6.06, 4.27, 22.39], [1.53, 5.04, 22.4], [-2.49, 2.6, 23.14], [-4.95, 1.99, 23.1], [-2.33, 4.62, 23.71], [-3.75, 2.27, 23.97], [-3.67, 3.54, 24.73], [-1.02, 5.61, 24.74], [-8.2, 8.38, 48.34], [-0.74, 0.47, 48.13], [-0.74, 0.47, 46.3], [-10.05, 7.91, 45.61], [-11.51, 5.59, 45.62], [-8.21, 8.38, 44.93], [-8.21, 8.38, 43.1], [-0.74, 0.47, 42.96], [-8.21, 8.38, 40.46], [-0.74, 0.47, 40.32], [-0.74, 0.47, 38.48], [-10.05, 7.91, 37.79], [-11.51, 5.59, 37.79], [-8.21, 8.38, 37.1], [-8.21, 8.38, 35.26], [-0.74, 0.47, 35.12], [-8.21, 8.38, 32.62], [-0.74, 0.47, 32.48], [-0.74, 0.45, 30.66], [-10.07, 7.87, 30.01], [-11.52, 5.53, 29.98], [-8.24, 8.32, 29.25], [-8.3, 8.3, 27.43], [-0.82, 0.39, 27.25], [-2.96, 1.87, 48.34], [-5.2, 3.26, 48.13], [-5.2, 3.26, 46.3], [-1.9, 6.05, 45.61], [-3.36, 3.73, 45.62], [-2.97, 1.87, 44.93], [-2.97, 1.87, 43.1], [-5.2, 3.26, 42.96], [-2.97, 1.87, 40.46], [-5.2, 3.26, 40.32], [-5.2, 3.26, 38.48], [-1.9, 6.05, 37.79], [-3.36, 3.73, 37.79], [-2.97, 1.87, 37.1], [-2.97, 1.87, 35.26], [-5.2, 3.26, 35.12], [-2.97, 1.87, 32.62], [-5.2, 3.26, 32.48], [-5.2, 3.3, 30.64], [-1.89, 6.09, 30.01], [-3.35, 3.78, 29.98], [-2.95, 1.91, 29.32], [-2.9, 1.92, 27.52], [-5.04, 3.35, 27.04], [0.72, 2.8, 48.34], [-1.51, 4.19, 48.13], [-1.51, 4.19, 46.3], [-1.13, 2.33, 45.61], [0.33, 4.66, 45.62], [0.72, 2.8, 44.93], [0.72, 2.8, 43.1], [-1.51, 4.19, 42.96], [0.72, 2.8, 40.46], [-1.52, 4.19, 40.32], [-1.51, 4.19, 38.48], [-1.13, 2.33, 37.79], [0.33, 4.66, 37.79], [0.72, 2.8, 37.1], [0.72, 2.8, 35.26], [-1.51, 4.19, 35.12], [0.72, 2.8, 32.62], [-1.52, 4.19, 32.48], [-1.51, 4.21, 30.66], [-1.13, 2.33, 30.08], [0.33, 4.66, 29.94], [0.7, 2.75, 29.32], [0.65, 2.74, 27.52], [-1.43, 4.27, 27.25], [-7.43, 4.66, 48.34], [-9.66, 6.05, 48.13], [-9.66, 6.05, 46.3], [-9.28, 4.19, 45.61], [-7.82, 6.52, 45.62], [-7.43, 4.66, 44.93], [-7.43, 4.66, 43.1], [-9.66, 6.05, 42.96], [-7.43, 4.66, 40.46], [-9.66, 6.05, 40.32], [-9.66, 6.05, 38.48], [-9.27, 4.19, 37.79], [-7.82, 6.52, 37.79], [-7.43, 4.66, 37.1], [-7.43, 4.66, 35.26], [-9.66, 6.05, 35.12], [-7.43, 4.66, 32.62], [-9.66, 6.05, 32.48], [-9.67, 6.02, 30.64], [-9.28, 4.17, 29.9], [-7.83, 6.48, 29.99], [-7.43, 4.66, 29.2], [-7.43, 4.66, 27.37], [-9.83, 5.96, 27.04], [-3.74, 5.59, 48.34], [-5.98, 6.98, 48.13], [-5.98, 6.99, 46.3], [-5.59, 5.12, 45.61], [-7.05, 2.8, 45.62], [-3.75, 5.59, 44.93], [-3.75, 5.59, 43.1], [-5.98, 6.98, 42.96], [-3.75, 5.59, 40.46], [-5.98, 6.98, 40.32], [-5.98, 6.98, 38.48], [-5.59, 5.12, 37.79], [-7.04, 2.8, 37.79], [-3.75, 5.59, 37.1], [-3.75, 5.59, 35.26], [-5.98, 6.98, 35.12], [-3.75, 5.59, 32.62], [-5.98, 6.98, 32.48], [-5.98, 6.98, 30.63], [-5.58, 5.15, 29.9], [-7.04, 2.83, 29.99], [-3.72, 5.65, 29.24], [-3.65, 5.66, 27.43], [-5.98, 6.98, 27.05]], "largest_force_eV_per_A": 0.047}, "notes_on_the_results": {"warnings": ["The joined cell has next to no gap in r²SCAN, so the offsets depend on how the states there are filled."]}, "run_times": ["structure search with the learned potential PET-MAD and D3 (264 atoms): 693 s on 16 vCPUs (AMD EPYC).", "r²SCAN+rVV10 potentials and edges of a bulk crystal in our DFT code, 2 runs (8 to 12 atoms): 7 to 14 s each on 16 vCPUs (AMD EPYC).", "HSE06 band edges of a bulk crystal in our DFT code, 2 runs (8 to 12 atoms): 4 to 8 s each on 16 vCPUs (AMD EPYC).", "r²SCAN+rVV10 relaxation of a slab in our DFT code, 3 runs (120 to 264 atoms): 123 to 2,065 s each on 16 vCPUs (AMD EPYC).", "r²SCAN+rVV10 single point of a slab in our DFT code, 3 runs (120 to 264 atoms): 57 to 466 s each on 16 vCPUs (AMD EPYC, Intel Xeon)."]}